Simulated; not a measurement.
{"formula": "BaZr2O5", "space_group": "C2/m", "property": "phonon spectrum", "method": {"name": "harmonic phonons by finite displacements in r²SCAN", "program": "The DFT code for the forces and phonopy 4.13 for the interpolation, with our own scripts for the force constants and sums", "known_error": "In our tests of r²SCAN on insulators without moments, the highest optical frequency at Γ, without any longitudinal shift, was typically 1.3% from the measured one (91 crystals) and the entropy at 298 K 1.2% (62), with nine in ten within about 6 and 4%, but one soft polar mode was 30% too low."}, "notes": ["The force constants are from frozen waves at 6 distinct wavevectors, on a superlattice that is at least 8 Å across.", "The LO–TO splitting is from Born charges and ε∞ found by perturbation theory with r²SCAN.", "The optical frequencies at Γ are without the shift of the longitudinal modes.", "On a superlattice under 10 Å across the displacements may be off by 5% or more, since it has few of the long waves on which they rest.", "The sums over the modes are given whether or not the crystal survives to each temperature, and leave out anharmonicity and thermal expansion.", "An instability between the calculated wavevectors could be missed, as could a weak one to a uniform strain.", "The Debye temperature is that of a Debye spectrum with the same mean frequency, and can lie far from the usual one, which rests on the sound waves.", "The dispersion's lines are in the reciprocal axes of the conventional cell, and run from Γ up to the wave that doubles the primitive cell. A point with * is interpolated, which is least sure for the lowest branches, and can make a real mode imaginary. At ζ = 0 the longitudinal modes have their shift for that direction. On a superlattice under 10 Å across, a low mode with * can be off by half or more, as one was in our test of HfVGe.", "Wavevectors q are in the reciprocal axes of the conventional cell.", "The remaining notes are on the crystal's structure and ground state.", "The gap in r²SCAN is typically 20 to 30% too narrow, by our tests."], "values": {"has_imaginary_modes": false, "highest_frequency_cm-1": 812, "optical_frequencies_at_gamma_cm-1": [16, 49, 73, 78, 80, 81, 84, 92, 98, 101, 106, 110, 120, 121, 133, 135, 147, 161, 169, 169, 177, 184, 193, 206, 216, 217, 217, 234, 237, 245, 250, 257, 265, 271, 272, 283, 288, 292, 292, 294, 297, 307, 314, 336, 359, 370, 374, 411, 411, 426, 435, 440, 452, 459, 460, 464, 464, 486, 542, 564, 572, 578, 588, 661, 680, 689, 698, 771, 779], "highest_longitudinal_frequency_at_gamma_cm-1": 803, "frequencies_at_zone_boundary_cm-1": {"q = (0, 0, 1/2)": [24, 36, 57, 61, 62, 70, 70, 83, 85, 85, 92, 92, 92, 104, 115, 117, 120, 124, 144, 149, 157, 162, 176, 186, 190, 198, 206, 217, 225, 228, 230, 243, 246, 256, 258, 260, 264, 273, 285, 286, 290, 295, 296, 303, 314, 321, 334, 348, 379, 407, 417, 426, 437, 438, 446, 453, 458, 458, 464, 468, 483, 542, 572, 584, 604, 608, 655, 687, 692, 771, 773, 781], "q = (1, 0, 1/2)": [33, 49, 49, 69, 71, 72, 74, 75, 76, 78, 88, 93, 98, 114, 118, 124, 129, 135, 139, 142, 160, 171, 172, 175, 181, 190, 192, 213, 216, 216, 228, 246, 246, 252, 255, 259, 269, 273, 283, 288, 289, 291, 291, 309, 322, 337, 338, 350, 367, 388, 416, 427, 437, 445, 451, 452, 458, 464, 473, 477, 487, 542, 572, 578, 598, 621, 650, 672, 724, 737, 784, 785], "q = (1, 0, 0)": [34, 39, 48, 48, 49, 53, 64, 79, 90, 91, 101, 105, 106, 108, 110, 125, 128, 133, 134, 158, 159, 161, 174, 175, 178, 196, 212, 213, 218, 225, 226, 234, 235, 248, 252, 259, 272, 276, 282, 283, 292, 293, 293, 310, 312, 339, 349, 355, 366, 378, 413, 427, 431, 443, 452, 456, 458, 464, 476, 480, 508, 542, 558, 573, 578, 644, 653, 682, 723, 736, 753, 806], "q = (1/2, 1/2, 1/2)": [46, 53, 56, 59, 67, 71, 79, 80, 89, 108, 117, 128, 132, 132, 132, 147, 147, 163, 169, 174, 178, 190, 199, 206, 207, 211, 222, 235, 246, 252, 256, 258, 258, 282, 296, 298, 309, 310, 321, 322, 325, 328, 331, 340, 347, 354, 357, 377, 386, 390, 397, 403, 408, 419, 426, 432, 435, 537, 543, 550, 580, 580, 582, 587, 595, 598, 708, 709, 736, 749, 791, 809], "q = (1/2, 1/2, 0)": [50, 56, 56, 62, 62, 70, 83, 86, 99, 115, 119, 122, 131, 131, 138, 143, 149, 150, 168, 169, 177, 191, 194, 207, 217, 218, 225, 234, 240, 246, 253, 262, 268, 272, 289, 299, 306, 311, 319, 327, 329, 332, 334, 336, 350, 355, 368, 372, 372, 386, 399, 403, 404, 420, 431, 432, 435, 535, 545, 550, 577, 578, 583, 589, 596, 597, 709, 709, 740, 745, 785, 812]}, "dispersion_cm-1": {"(ζ, 0, 0)": {"ζ = 0": [0, 0, 0, 32, 51, 73, 79, 80, 81, 84, 92, 98, 101, 106, 110, 121, 126, 135, 140, 157, 161, 169, 170, 177, 184, 193, 208, 216, 217, 229, 234, 237, 245, 250, 257, 265, 272, 283, 288, 291, 292, 294, 297, 298, 313, 328, 336, 359, 370, 374, 411, 426, 435, 440, 452, 459, 460, 462, 464, 480, 508, 542, 564, 573, 578, 632, 680, 689, 696, 720, 771, 803], "ζ = 1/2*": [23, 27, 33, 44, 55, 66, 70, 78, 82, 89, 91, 102, 105, 106, 110, 123, 123, 134, 144, 159, 160, 164, 173, 176, 181, 194, 210, 211, 217, 222, 234, 236, 243, 249, 258, 262, 268, 274, 286, 290, 292, 292, 294, 307, 313, 333, 341, 363, 365, 375, 413, 427, 433, 442, 452, 456, 458, 464, 469, 481, 508, 542, 561, 573, 579, 636, 665, 684, 717, 722, 765, 804], "ζ = 1": [34, 39, 48, 48, 49, 53, 64, 79, 90, 91, 101, 105, 106, 108, 110, 125, 128, 133, 134, 158, 159, 161, 174, 175, 178, 196, 212, 213, 218, 225, 226, 234, 235, 248, 252, 259, 272, 276, 282, 283, 292, 293, 293, 310, 312, 339, 349, 355, 366, 378, 413, 427, 431, 443, 452, 456, 458, 464, 476, 480, 508, 542, 558, 573, 578, 644, 653, 682, 723, 736, 753, 806]}, "(0, ζ, 0)": {"ζ = 0": [0, 0, 0, 16, 49, 73, 78, 80, 81, 84, 93, 98, 101, 107, 110, 120, 121, 133, 135, 147, 162, 169, 169, 177, 184, 193, 206, 216, 217, 234, 237, 243, 245, 250, 261, 271, 272, 283, 288, 292, 292, 294, 297, 307, 314, 336, 337, 359, 370, 374, 411, 411, 435, 440, 443, 452, 460, 464, 464, 486, 539, 564, 573, 578, 588, 661, 680, 689, 698, 710, 771, 779], "ζ = 1/2*": [47, 54, 56, 62, 63, 73, 85, 85, 98, 114, 120, 122, 132, 132, 133, 144, 149, 153, 164, 165, 185, 185, 195, 210, 214, 217, 229, 231, 244, 245, 255, 262, 262, 275, 290, 298, 307, 311, 315, 326, 329, 332, 333, 340, 353, 356, 366, 369, 372, 387, 398, 403, 406, 418, 432, 432, 435, 535, 545, 550, 577, 578, 583, 589, 597, 597, 709, 709, 740, 745, 785, 812], "ζ = 1": [34, 39, 48, 48, 49, 53, 64, 79, 90, 91, 101, 105, 106, 108, 110, 125, 128, 133, 134, 158, 159, 161, 174, 175, 178, 196, 212, 213, 218, 225, 226, 234, 235, 248, 252, 259, 272, 276, 282, 283, 292, 293, 293, 310, 312, 339, 349, 355, 366, 378, 413, 427, 431, 443, 452, 456, 458, 464, 476, 480, 508, 542, 558, 573, 578, 644, 653, 682, 723, 736, 753, 806]}, "(0, 0, ζ)": {"ζ = 0": [0, 0, 0, 18, 50, 73, 80, 80, 81, 84, 92, 98, 106, 110, 111, 121, 132, 135, 143, 159, 161, 169, 177, 179, 184, 193, 216, 217, 217, 234, 236, 237, 245, 250, 257, 265, 271, 272, 283, 288, 292, 292, 294, 297, 308, 321, 336, 359, 370, 408, 411, 426, 435, 440, 442, 452, 459, 460, 464, 465, 502, 542, 573, 578, 588, 618, 671, 680, 689, 771, 773, 782], "ζ = 1/4*": [18, 30, 32, 45, 53, 76, 78, 80, 85, 85, 86, 92, 100, 111, 113, 117, 122, 134, 144, 152, 161, 165, 177, 181, 187, 196, 211, 217, 222, 231, 231, 240, 248, 251, 256, 264, 268, 270, 285, 288, 289, 294, 295, 300, 310, 321, 335, 352, 376, 408, 414, 426, 436, 438, 445, 452, 457, 458, 464, 467, 494, 542, 573, 583, 593, 615, 662, 684, 690, 771, 773, 781], "ζ = 1/2": [24, 36, 57, 61, 62, 70, 70, 83, 85, 85, 92, 92, 92, 104, 115, 117, 120, 124, 144, 149, 157, 162, 176, 186, 190, 198, 206, 217, 225, 228, 230, 243, 246, 256, 258, 260, 264, 273, 285, 286, 290, 295, 296, 303, 314, 321, 334, 348, 379, 407, 417, 426, 437, 438, 446, 453, 458, 458, 464, 468, 483, 542, 572, 584, 604, 608, 655, 687, 692, 771, 773, 781]}}, "density_of_states": {"bin_width_cm-1": 50, "percent_of_modes": [3, 11, 11, 9, 11, 9, 11, 6, 8, 3, 4, 6, 1, 2, 3, 3, 0]}, "mean_frequency_cm-1": 315, "mean_frequency_by_element_cm-1": {"Ba": 89, "Zr": 232, "O": 393}, "debye_temperature_of_the_mean_frequency_K": 604, "widest_gap_cm-1": 0, "zero_point_energy_meV_per_atom": 58.5, "vibrational_free_energy_meV_per_atom": {"50 K": 58, "100 K": 56, "200 K": 44, "298 K": 24, "600 K": -75, "1000 K": -263}, "vibrational_entropy_J_per_K_mol_atoms": {"50 K": 2.3, "100 K": 6.9, "200 K": 15.9, "298 K": 23.3, "600 K": 38.7, "1000 K": 50.9}, "isochoric_heat_capacity_J_per_K_mol_atoms": {"50 K": 4.2, "100 K": 9.5, "200 K": 16.6, "298 K": 20.0, "600 K": 23.4, "1000 K": 24.4}, "isochoric_specific_heat_at_298_K_J_per_g_K": 0.401, "mean_on_site_force_constant_N_per_m": {"Ba": 87, "Zr": 384, "O": 179}, "rms_displacement_along_one_axis_at_298_K_Å": {"Ba": 0.115, "Zr": 0.068, "O": 0.101}, "rms_displacement_along_one_axis_at_0_K_Å": {"Ba": 0.042, "Zr": 0.034, "O": 0.061}, "rms_displacement_by_axis_at_298_K_Å": {"Ba": {"a": 0.151, "b": 0.081, "c": 0.103}, "Zr": {"a": 0.069, "b": 0.06, "c": 0.073}, "O": {"a": 0.11, "b": 0.092, "c": 0.099}}}, "structure": {"cell": {"a": 18.38, "b": 4.127, "c": 9.874, "beta": 102.17}, "sites": [["Ba", "2a", 0, 0, 0], ["Ba", "4i", 0.1494, 0, 0.5028], ["Zr", "4i", 0.2924, 0, 0.1292], ["Zr", "4i", 0.3421, 0, 0.8159], ["Zr", "4i", 0.4624, 0, 0.2915], ["O", "2d", 0, 0.5, 0.5], ["O", "4i", 0.0379, 0, 0.7231], ["O", "4i", 0.1765, 0, 0.1629], ["O", "4i", 0.2377, 0, 0.8991], ["O", "4i", 0.2983, 0, 0.6196], ["O", "4i", 0.35, 0, 0.3198], ["O", "4i", 0.3873, 0, 0.0617], ["O", "4i", 0.4497, 0, 0.8111]], "relaxed_in": "r²SCAN", "starting_structure": "a guess, made by putting other elements into another crystal's structure, and relaxing or resizing it with learned potentials"}, "ground_state": {"method": "r²SCAN", "program": "dft", "energy_above_hull_meV_per_atom": 88, "magnetic_order": "none"}, "notes_on_the_results": {"notes": ["The zone's boundary is listed only where a wave doubles the cell. The softest mode there has 93% of its kinetic energy on Ba, and moves the atoms mostly along a. Ba moves furthest.", "The spectrum has no gap wider than 6 cm⁻¹."]}, "run_times": {"this_property": ["r²SCAN single point (24 atoms, 48 k-points): 28 s on 4 vCPUs (AMD EPYC).", "r²SCAN single point, 201 runs: from 11 s (24 atoms, 48 k-points) to 47 s (48 atoms, 24 k-points) on 16 vCPUs (AMD EPYC), summing to 82 min.", "r²SCAN DFPT permittivity and Born charges with their ground state (24 atoms, 24 k-points, further k-points of its own for the field's response): 23 s on 16 vCPUs (AMD EPYC).", "phonopy, phonon spectrum and thermal properties from given force constants (24 atoms): 11 s on 4 vCPUs (AMD EPYC).", "phonopy, phonon density of states from given force constants (24 atoms): 6 s on 4 vCPUs (AMD EPYC).", "phonopy, phonon dispersion from given force constants (24 atoms): 2 s on 4 vCPUs (AMD EPYC).", "Together these used 22 vCPU-hours."]}}